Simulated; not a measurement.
{"formula": "Zr3Mn2Pt", "space_group": "P4/mmm", "property": "orbital make-up of the electronic states", "method": {"name": "r²SCAN, with Löwdin's projections of the states", "program": "our DFT code", "known_error": "In our tests on 61 crystals, our DFT code and VASP agreed within 0.05 eV on a centre and 1 point on a share nine times in ten, but another choice of orbitals often changes a share by 10 to 60% of itself, and typically moves a centre by 0.1 eV, or by 0.3 for an early metal's d and 0.7 for a metal's p."}, "notes": ["Our DFT code projects the states on free atoms' orbitals, made orthogonal by Löwdin's method, and our own script averages over energy, so counts and shares are approximate.", "A shell's centre is the mean energy of the middle 80% of its filled states, over all its element's atoms, and its marks are the means around their 10% and 90% points. Its count includes its share of the bonds, so a formally empty shell has one too.", "Energies are from the Fermi level, and states are counted down to −12 eV, or −17 for Zr 4d. A shell may have gaps between its marks, so its centre is a mean and needn't be a level. Weight in a distant band can pull a mark far out, and the centre too.", "Densities of states are of both spins, and are converged to about 5%, except beside narrow peaks and in dips. Those at the Fermi level are averaged over about 0.1 eV, so beside a steep edge they take in its tail.", "The rest of the states lies in shells that aren't named, such as most elements' outer s, or in no orbital, as between the atoms. Most metals' empty p shells aren't projected on, so their neighbours' counts and shares take in part of that weight.", "These states are calculated without spin–orbit coupling, which would split Pt 5d.", "The remaining notes are on the crystal's structure and ground state.", "r²SCAN can give a metal moments that are too large, or that the real one lacks, and can choose the wrong order.", "r²SCAN's large moments on Mn made several metals' volumes over 5% too large in our tests."], "structure": {"cell": {"a": 3.304, "c": 10.248}, "sites": [["Zr", "1a", 0, 0, 0], ["Zr", "2g", 0, 0, 0.3352], ["Mn", "2h", 0.5, 0.5, 0.1722], ["Pt", "1d", 0.5, 0.5, 0.5]], "relaxed_in": "r²SCAN", "starting_structure": "a guess, made by putting other elements into a known structure and scaling its cell"}, "values": {"filled_shells": {"Zr 4d": {"electrons_per_atom": 3.2, "centre_eV": -2.17, "lower_mark_eV": -4.7, "upper_mark_eV": -0.4}, "Mn 3d": {"electrons_per_atom": 5.6, "centre_eV": -2.61, "lower_mark_eV": -3.6, "upper_mark_eV": -0.7}, "Pt 5d": {"electrons_per_atom": 8.9, "centre_eV": -4.11, "lower_mark_eV": -5.1, "upper_mark_eV": -2.2}}, "states_at_the_fermi_level_per_eV_per_atom": 1.0, "mean_states_per_eV_per_atom_in_ranges_from_the_fermi_level": {"−1.5 to 0 eV": 0.81, "−0.3 to 0 eV": 0.96, "0 to 0.3 eV": 1.09, "0 to 1.5 eV": 1.04}, "shares_at_the_fermi_level_percent": {"Zr 4d": 47, "Mn 3d": 31, "Pt 5d": 5, "the rest": 17}, "states_at_the_fermi_level_per_eV_per_atom_of_its_element": {"Zr 4d": 0.93, "Mn 3d": 0.94, "Pt 5d": 0.28}}, "ground_state": {"method": "r²SCAN", "program": "our DFT code", "energy_above_hull_meV_per_atom": 133, "magnetic_order": "antiferromagnetic"}, "notes_on_the_results": {"notes": ["Within 1.5 eV of the Fermi level the density of states, per eV and atom and averaged over about 0.1 eV, is highest (1.37) at +1.10 eV. Within 1.5 eV of the Fermi level it is lowest (0.51) at −1.25 eV."]}, "run_times": {"this_property": ["Our DFT code, r²SCAN single point with density of states (12 atoms, 363 k-points, 1,600-point k-mesh for the density of states, spin-polarised): 70 s on 16 vCPUs (AMD EPYC)."]}}